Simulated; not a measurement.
{"material": "amorphous Si₅₆Ta₂₂Y₂₂ oxynitride with 23% N", "family": "silicate, aluminate and oxynitride glasses", "design": {"Al": 0, "Mg": 0, "Sr": 0, "La": 0, "Y": 22, "Sc": 0, "Ta": 22, "Ti": 0, "nitrogen": 23}, "nominal_atomic_percent": {"Si": 20.05, "Ta": 7.88, "Y": 7.88, "O": 49.44, "N": 14.77}, "method": "One small cell of this glass, which a learned potential quenched from the melt. r²SCAN in the DFT code relaxed the atoms without spin, in a cell whose volume the potential had set, and HSE06 was run on the result. A gap lies between a cell's highest filled and lowest empty levels at Γ, so tail and defect states count. The formation energy is from the elements' crystals and O₂ and N₂ molecules, with no correction. The quench is many orders of magnitude faster than any real melt's, and the glass has no hydrogen or pores, so a deposited film may be denser or lighter. This composition may crystallise, unmix or lose nitrogen when it is really melted.", "check_against_measurements": "None of these values has been checked against measurements.", "atoms_in_the_cell": {"N": 12, "O": 40, "Si": 17, "Ta": 6, "Y": 6}, "shows_crystalline_order": false, "formation_energy_ev_per_atom": -2.614, "r2scan_gap_ev": 3.033, "hse06_gap_ev": 3.927, "relaxation": {"converged": true, "steps": 7, "energy_change_ev": -0.246, "largest_force_left_ev_per_angstrom": 0.041}, "structure_from_the_learned_potential": {"cubic_cell_side_angstrom": 10.35, "positions_angstrom": {"N": [[1.703, 1.645, 1.0], [6.379, 6.686, 5.673], [1.278, 7.132, 8.245], [9.305, 3.599, 5.011], [0.375, 4.638, 7.118], [5.02, 7.153, 2.065], [5.742, 5.034, 3.38], [4.697, 0.977, 9.759], [6.939, 6.524, 8.23], [0.524, 5.661, 3.644], [6.596, 3.829, 5.872], [2.472, 0.159, 6.59]], "O": [[9.467, 5.86, 9.204], [0.599, 9.701, 2.548], [4.145, 6.677, 7.763], [6.37, 0.398, 1.524], [5.609, 0.496, 4.096], [2.574, 4.895, 8.979], [6.885, 1.271, 7.162], [9.167, 6.988, 6.796], [4.922, 10.026, 7.258], [0.107, 10.204, 5.088], [9.363, 8.03, 3.805], [4.509, 2.182, 2.34], [3.181, 7.13, 10.177], [0.114, 3.003, 2.803], [7.381, 8.971, 6.873], [1.542, 8.062, 4.39], [2.664, 2.098, 8.621], [2.122, 9.541, 9.3], [3.298, 6.052, 4.24], [8.234, 5.658, 3.54], [4.087, 4.649, 6.238], [8.499, 3.179, 7.689], [0.135, 9.758, 7.626], [3.4, 9.254, 1.4], [7.047, 2.472, 3.149], [7.25, 2.091, 10.097], [4.385, 8.592, 4.732], [7.138, 5.713, 0.88], [9.566, 6.734, 1.497], [10.072, 3.703, 0.32], [2.003, 4.186, 1.383], [6.854, 9.895, 9.271], [4.123, 2.053, 5.656], [6.059, 3.784, 8.322], [0.365, 1.961, 6.731], [2.217, 7.022, 2.08], [4.825, 4.655, 0.765], [9.977, 8.515, 9.845], [2.791, 0.509, 3.808], [1.813, 3.585, 4.747]], "Si": [[2.864, 6.471, 8.691], [1.905, 6.648, 3.667], [5.876, 1.363, 2.756], [0.269, 9.032, 4.01], [10.228, 6.109, 7.735], [0.759, 8.762, 8.753], [3.576, 7.635, 1.322], [7.535, 7.327, 6.842], [0.374, 3.967, 4.096], [6.919, 2.885, 7.226], [0.806, 3.044, 1.339], [0.786, 0.363, 6.486], [5.718, 5.568, 1.711], [9.767, 3.354, 6.63], [6.304, 0.82, 10.278], [9.473, 6.551, 3.094], [6.533, 10.105, 7.649]], "Ta": [[3.372, 0.374, 8.495], [7.43, 4.032, 4.183], [5.082, 6.927, 4.188], [4.025, 0.191, 5.284], [2.202, 0.2, 2.077], [5.598, 5.455, 7.159]], "Y": [[8.107, 7.478, 10.121], [2.372, 3.541, 7.036], [7.99, 4.061, 9.882], [3.959, 3.624, 4.136], [3.619, 3.018, 0.206], [0.875, 5.808, 0.367]]}}, "structure_relaxed_by_dft": {"cubic_cell_side_angstrom": 10.35, "positions_angstrom": {"N": [[1.732, 1.628, 1.041], [6.368, 6.707, 5.696], [1.282, 7.128, 8.256], [9.325, 3.593, 5.007], [0.382, 4.627, 7.148], [5.001, 7.125, 2.083], [5.764, 5.001, 3.35], [4.671, 0.901, 9.779], [6.966, 6.54, 8.26], [0.522, 5.662, 3.668], [6.591, 3.788, 5.815], [2.44, 0.123, 6.546]], "O": [[9.463, 5.865, 9.206], [0.524, 9.711, 2.577], [4.196, 6.755, 7.821], [6.369, 0.35, 1.527], [5.54, 0.545, 4.076], [2.632, 4.892, 8.929], [6.867, 1.27, 7.183], [9.175, 6.984, 6.793], [4.919, 10.022, 7.24], [0.051, 10.204, 5.106], [9.33, 8.007, 3.835], [4.591, 2.25, 2.304], [3.144, 7.096, 10.2], [0.125, 3.021, 2.792], [7.387, 8.978, 6.88], [1.516, 8.081, 4.399], [2.68, 2.113, 8.593], [2.134, 9.539, 9.274], [3.278, 6.065, 4.236], [8.229, 5.637, 3.544], [4.114, 4.719, 6.226], [8.475, 3.199, 7.655], [0.106, 9.75, 7.64], [3.38, 9.248, 1.405], [7.114, 2.431, 3.113], [7.173, 2.111, 10.145], [4.424, 8.59, 4.64], [7.15, 5.699, 0.871], [9.581, 6.729, 1.526], [10.089, 3.695, 0.318], [2.021, 4.183, 1.342], [6.86, 9.899, 9.272], [4.099, 2.065, 5.71], [6.041, 3.789, 8.278], [0.358, 1.956, 6.745], [2.199, 7.027, 2.094], [4.821, 4.685, 0.709], [10.011, 8.507, 9.873], [2.786, 0.565, 3.8], [1.841, 3.582, 4.741]], "Si": [[2.882, 6.476, 8.682], [1.881, 6.669, 3.677], [5.9, 1.363, 2.735], [0.222, 9.024, 4.037], [10.235, 6.107, 7.738], [0.766, 8.764, 8.759], [3.557, 7.637, 1.331], [7.546, 7.333, 6.86], [0.398, 3.961, 4.096], [6.899, 2.883, 7.198], [0.833, 3.039, 1.336], [0.756, 0.355, 6.497], [5.724, 5.55, 1.692], [9.771, 3.353, 6.629], [6.285, 0.791, 10.296], [9.46, 6.526, 3.121], [6.532, 10.104, 7.653]], "Ta": [[3.369, 0.399, 8.478], [7.459, 3.979, 4.166], [5.043, 6.906, 4.173], [3.996, 0.225, 5.301], [2.149, 0.162, 2.104], [5.61, 5.521, 7.18]], "Y": [[8.143, 7.463, 10.156], [2.403, 3.58, 7.008], [8.001, 4.043, 9.873], [4.012, 3.625, 4.147], [3.667, 3.01, 0.198], [0.878, 5.818, 0.362]]}}, "run_times": ["a learned potential's quench at 7 K/ps in LAMMPS, 4 melts to a run, 4 runs (399 to 400 atoms): 2,716 to 3,638 s each on 4 vCPUs (AMD EPYC, Intel Xeon).", "a learned potential's quench of 6 small cells in LAMMPS (78 atoms): 240 s on 4 vCPUs (AMD EPYC).", "r²SCAN relaxation, 6 runs (78 to 81 atoms): 41 to 125 s each on 16 vCPUs (AMD EPYC, Intel Xeon).", "r²SCAN single point, 6 runs (78 to 81 atoms): 5 to 12 s each on 16 vCPUs (AMD EPYC).", "HSE06 single point, 6 runs (78 to 81 atoms): 12 to 26 s each on 16 vCPUs (AMD EPYC)."]}